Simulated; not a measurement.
{"subject": "Segregation of Y to the Σ9 (221)[1-10] symmetric tilt boundary of Mo (bcc)", "series": ["Guests at the Σ9 (221)[1-10] symmetric tilt boundary of Mo (bcc), in which the guest changes", "Y at the grain boundaries of Mo (bcc), in which the boundary changes", "Y at the Σ9 (221)[1-10] symmetric tilt boundary of bcc metals, in which the host changes"], "method": "Plane-wave PAW r²SCAN, at a cutoff of 450 eV, with no spin–orbit coupling, zero-point energy or entropy. The periodic cell has 144 sites and one guest for every 0.89 nm² of the boundary, 9.5 Å from its images. Its size is fixed, and its second boundary, whose atoms are held, is 12.9 Å away. The learned potential PET-MAD proposed forms at the boundary from 30 starts. r²SCAN relaxed 6 of those forms, mostly the likeliest to be lowest. The perfect crystal, in a cell of 128 sites, was searched likewise. The starts had the guest both on sites and in holes, and an atom that it replaces goes to the perfect crystal. A guest beside a vacancy wasn't tried, and a large one may lie lower there. Relaxations ran to 0.015 eV/Å, looser than the program's default, on 4 k-points with a Gaussian smearing of 0.25 eV. Each energy is a single point on 26 k-points, at a smearing of 0.15 eV, with a search for lower electronic states, extrapolated to no smearing. In those the program solves a few k-points and interpolates to the rest, which isn't its default, and the search's trials take a coarser mesh. The other cells' meshes are about as dense. The other methods are such single points on r²SCAN's lowest structures, scaled to their own volume of Mo: PBEsol (300 eV, lengths × 0.9932) and RPBE (300 eV, lengths × 1.008). Neighbours are an element's atoms up to 1.25 times as far as its nearest. A segregation energy is a form's energy less that of the guest's lowest form in the perfect crystal, so a negative one means that the boundary binds it. Whether the guest would dissolve or precipitate isn't tested.", "known_errors": "In our tests on 14 cases in metals, twice the area moved the lowest segregation energy by 0.04 eV on average (6% of the mean size, and at most 0.20 eV), and the change in the work of separation by 0.05 eV on average (5% of the mean size, and at most 0.39 eV). Harder searches on other potentials found a form over 0.05 eV lower, in the bulk or at the boundary, in none of 40 random cases, and on the faces in 1 of 40.", "lab_check": "This sort missed its lab check, of segregation energies in metals. Differences between guests' enthalpies in one metal were off by 0.43 eV, or 139% of their measured size. The median of three of our higher-energy boundaries stood for a polycrystal. Ours is the lowest site's energy at 0 K, while a measurement is made hot, and averages over many sites.", "clean_boundary": {"method": "r²SCAN", "crystal": "bcc", "sigma": 9, "disorientation_deg": 38.94, "energy_J_m2": 2.258, "excess_volume_A": 0.25, "work_of_separation_J_m2": 4.32, "roomiest_hole_radius_A": 2.11, "roomiest_hole_radius_in_the_bulk_A": 1.76, "repeat_in_coincidence_cells": 1, "found_by": "A search of 2,427 trials on interatomic potentials, ranked by the learned PET-MAD, varied the grains' slide, the boundary's number of atoms and its repeat, at the crystal's composition. r²SCAN relaxed the lowest candidates, and this is the lowest of those that ended soundly, or the simplest that ties with it. Another form lies within 3% of its energy."}, "in_the_perfect_crystal": [{"form": "in place of Mo", "r²SCAN": {"site_without_the_guest": {"neighbours": "14 Mo at a mean 2.91 Å", "Voronoi_volume_A3": 15.6}, "guest_to_neighbours_A": {"Mo": [2.81, 2.81, 2.81, 2.81, 2.81, 2.81, 2.81, 2.81, 3.18, 3.18, 3.18, 3.18, 3.18, 3.18]}, "guest_Voronoi_volume_A3": 16.9, "largest_move_of_the_host_A": 0.08, "guest_Bader_charge_e": 1.23}}], "at_the_boundary": [{"form": "in place of Mo, 1.0 Å from the plane (the roomiest site)", "such_places_per_nm2": 3.36, "r²SCAN": {"site_without_the_guest": {"neighbours": "13 Mo at a mean 3.01 Å", "Voronoi_volume_A3": 18.6}, "guest_off_that_site_A": 0.42, "guest_to_neighbours_A": {"Mo": [2.87, 2.87, 2.98, 2.98, 3.0, 3.0, 3.16, 3.22, 3.28, 3.34, 3.34, 3.35, 3.39]}, "guest_Voronoi_volume_A3": 20.7, "largest_move_of_the_host_A": 0.19, "guest_Bader_charge_e": 1.47, "segregation_energy_eV": -2.62}}, {"form": "on a site of Mo, whose atom it has pushed into a hole, 1.0 Å from the plane", "such_places_per_nm2": 3.36, "r²SCAN": {"site_without_the_guest": {"neighbours": "13 Mo at a mean 3.01 Å", "Voronoi_volume_A3": 18.6}, "guest_off_that_site_A": 0.42, "guest_to_neighbours_A": {"Mo": [2.85, 2.87, 2.98, 2.99, 3.0, 3.01, 3.17, 3.23, 3.3, 3.34, 3.37, 3.39, 3.42]}, "guest_Voronoi_volume_A3": 20.8, "largest_move_of_the_host_but_for_the_pushed_atom_A": 0.64, "guest_Bader_charge_e": 1.46, "segregation_energy_eV": -2.08}}, {"form": "in place of Mo, 1.1 Å from the plane", "such_places_per_nm2": 3.36, "r²SCAN": {"site_without_the_guest": {"neighbours": "12 Mo at a mean 2.92 Å", "Voronoi_volume_A3": 17.2}, "guest_off_that_site_A": 0.34, "guest_to_neighbours_A": {"Mo": [2.85, 2.85, 2.91, 2.92, 2.92, 3.05, 3.05, 3.1, 3.16, 3.17, 3.17, 3.38, 3.38, 3.47, 3.55, 3.55]}, "guest_Voronoi_volume_A3": 19.4, "largest_move_of_the_host_A": 0.26, "guest_Bader_charge_e": 1.37, "segregation_energy_eV": -1.16}}, {"form": "in place of Mo, 2.3 Å from the plane", "such_places_per_nm2": 3.36, "r²SCAN": {"site_without_the_guest": {"neighbours": "13 Mo at a mean 2.91 Å", "Voronoi_volume_A3": 16.4}, "guest_off_that_site_A": 0.48, "guest_to_neighbours_A": {"Mo": [2.8, 2.8, 2.84, 2.91, 2.91, 3.0, 3.04, 3.04, 3.14, 3.19, 3.3, 3.35, 3.35]}, "guest_Voronoi_volume_A3": 19.1, "largest_move_of_the_host_A": 0.96, "guest_Bader_charge_e": 1.35, "segregation_energy_eV": -0.94}}, {"form": "on a site of Mo, whose atom it has pushed into a hole, 1.1 Å from the plane", "such_places_per_nm2": 3.36, "r²SCAN": {"site_without_the_guest": {"neighbours": "12 Mo at a mean 2.92 Å", "Voronoi_volume_A3": 17.2}, "guest_off_that_site_A": 0.31, "guest_to_neighbours_A": {"Mo": [2.85, 2.85, 2.9, 2.9, 3.0, 3.0, 3.06, 3.08, 3.1, 3.18, 3.24, 3.35, 3.38, 3.43, 3.43]}, "guest_Voronoi_volume_A3": 19.3, "largest_move_of_the_host_but_for_the_pushed_atom_A": 0.57, "guest_Bader_charge_e": 1.41, "segregation_energy_eV": -0.74}}, {"form": "in place of Mo, 0.2 Å from the plane (the tightest site)", "such_places_per_nm2": 3.36, "r²SCAN": {"site_without_the_guest": {"neighbours": "10 Mo at a mean 2.74 Å", "Voronoi_volume_A3": 14.9}, "guest_off_that_site_A": 0.6, "guest_to_neighbours_A": {"Mo": [2.44, 2.69, 2.75, 2.75, 2.95, 2.99, 3.03, 3.04]}, "guest_Voronoi_volume_A3": 18.0, "largest_move_of_the_host_A": 0.53, "guest_Bader_charge_e": 1.14, "segregation_energy_eV": 0.5}}], "lowest_form": {"segregation_energy_eV": {"r²SCAN": -2.62, "PBEsol": -2.38, "RPBE": -2.42}, "agreement": "The methods agree on the sign. In r²SCAN, PBEsol and RPBE the boundary binds the guest. They span 0.24 eV, or 9% of the largest."}, "cohesion": {"method": "The cell is parted at the weakest cut that was found for the clean boundary (others may be as weak) by 13 Å of vacuum, with a dipole correction, and relaxed. The change in the work of separation is the guest's energy on the faces less that in its lowest form at the boundary (Rice and Wang's measure), so a positive one strengthens it and a negative one embrittles it. This is ideal brittle parting, with no plasticity, and it matters only as far as the guest gathers there. r²SCAN relaxed 2 of the potential's forms on the faces. Some places that would also draw an added Mo atom out of the perfect crystal aren't counted for an added guest.", "lab_check": "This sort passed its lab check, of the sign of a guest's effect on cohesion in metals. Most of those measurements are loose, and the size of the change is unchecked.", "with_the_guest_in_its_lowest_form_on_or_just_under_either_face": {"form": "in place of Mo, 0.6 Å beyond the outermost plane of a face", "r²SCAN": {"site_without_the_guest": {"neighbours": "6 Mo at a mean 2.74 Å"}, "guest_off_that_site_A": 0.64, "guest_to_neighbours_A": {"Mo": [2.92, 3.07, 3.09, 3.09, 3.29, 3.29, 3.44]}, "largest_move_of_the_host_A": 0.11, "guest_Bader_charge_e": 1.4, "change_in_work_function_eV": -0.51, "segregation_energy_eV": -3.64}, "change_in_work_of_separation_eV_per_guest": {"r²SCAN": -1.02, "PBEsol": -1.14, "RPBE": -0.91}, "at_this_coverage": {"r²SCAN": {"J_m2": -0.18, "percent_of_the_clean_work": -4.2}}, "agreement": "The methods agree on the sign. In r²SCAN, PBEsol and RPBE it lowers the work of separation of the boundary. They span 0.23 eV, or 20% of the largest."}, "with_the_guest_left_where_that_cut_finds_it": {"form": "in place of Mo, 0.2 Å beneath the outermost plane of a face", "r²SCAN": {"site_without_the_guest": {"neighbours": "10 Mo at a mean 2.84 Å"}, "guest_off_that_site_A": 0.77, "guest_to_neighbours_A": {"Mo": [2.95, 2.95, 2.97, 2.97, 3.17, 3.21, 3.26, 3.26, 3.6, 3.6]}, "largest_move_of_the_host_A": 0.17, "guest_Bader_charge_e": 1.41, "change_in_work_function_eV": -0.14, "segregation_energy_eV": -2.99}, "change_in_work_of_separation_eV_per_guest": {"r²SCAN": -0.37, "PBEsol": -0.48, "RPBE": -0.33}, "at_this_coverage": {"r²SCAN": {"J_m2": -0.07, "percent_of_the_clean_work": -1.5}}, "agreement": "The methods agree on the sign. In r²SCAN, PBEsol and RPBE it lowers the work of this parting, which isn't the easiest. They span 0.15 eV, or 31% of the largest."}}, "structure": {"about": "The lowest form at the boundary, relaxed in r²SCAN, in Å, from the guest outwards. The boundary is normal to z.", "cell": [[6.684, 6.684, 0.0], [-6.684, 6.684, 0.0], [0.0, 0.0, 25.712]], "atoms": "Y 0.00 0.00 0.00; Mo 2.36 -1.64 -0.01; Mo -2.36 -1.64 -0.01; Mo -2.33 1.28 -1.34; Mo 2.33 1.27 -1.34; Mo -2.32 1.39 1.30; Mo 2.32 1.39 1.30; Mo 0.00 -3.16 -0.01; Mo 0.00 -2.25 2.30; Mo 0.00 2.77 -1.76; Mo 0.00 -2.38 -2.34; Mo 0.00 0.57 -3.29; Mo 0.00 0.71 3.28; Mo 0.00 2.89 1.77; Mo -2.22 -0.80 2.72; Mo 2.22 -0.79 2.72; Mo -2.22 -0.93 -2.75; Mo 2.23 -0.93 -2.75; Mo 2.19 3.62 -0.03; Mo -2.19 3.62 -0.03; Mo 4.48 -0.05 0.47; Mo -4.49 -0.05 0.47; Mo -2.24 -3.81 1.75; Mo 2.24 -3.81 1.75; Mo 2.23 -3.98 -1.71; Mo -2.23 -3.98 -1.71; Mo -2.23 2.02 -3.84; Mo 2.24 2.02 -3.84; Mo -2.23 2.17 3.85; Mo 2.23 2.17 3.85; Mo 0.00 -1.52 4.86; Mo 0.00 -1.68 -4.87; Mo 0.00 5.16 0.00; Mo -2.22 4.32 -2.37; Mo 2.23 4.32 -2.37; Mo 2.21 4.45 2.32; Mo -2.21 4.45 2.32; Mo 0.00 -5.35 1.29; Mo -4.47 0.54 -3.30; Mo 4.47 0.54 -3.30; Mo -4.47 0.69 3.30; Mo 0.00 3.51 -4.37; Mo 4.47 0.69 3.30; Mo 0.00 -5.47 -1.34; Mo 0.00 3.68 4.36; Mo 2.24 -3.01 4.35; Mo -2.24 -3.01 4.35; Mo 2.23 -0.03 5.39; Mo -2.23 -3.18 -4.35; Mo -2.23 -0.03 5.39; Mo 2.23 -3.18 -4.35; Mo 2.23 -0.21 -5.40; Mo -2.23 -0.21 -5.40; Mo 0.00 -4.50 3.83; Mo 0.00 -4.66 -3.83; Mo 0.00 1.28 -5.91; Mo 0.00 1.45 5.90; Mo 0.00 5.75 -2.78; Mo 0.00 5.89 2.75; Mo 4.45 -1.52 4.86; Mo -4.45 -1.52 4.86; Mo -4.45 -1.69 -4.89; Mo 4.45 -1.69 -4.89; Mo -2.23 2.76 -6.45; Mo 2.23 2.76 -6.45; Mo -2.23 2.95 6.45; Mo 2.23 2.95 6.45; Mo 0.00 -3.73 6.44; Mo 0.00 -0.75 7.48; Mo -4.46 1.28 -5.92; Mo 4.46 1.28 -5.92; Mo 0.00 -3.92 -6.44; Mo 4.46 1.46 5.91; Mo -4.46 1.46 5.91; Mo 0.00 -0.95 -7.49; Mo 2.23 -2.25 6.97; Mo -2.23 -2.25 6.97; Mo -2.22 -2.43 -6.97; Mo 2.22 -2.43 -6.97; Mo 0.00 4.25 -6.98; Mo 0.00 4.43 6.97; Mo 2.23 0.72 7.99; Mo -2.23 0.72 7.99; Mo -2.23 0.53 -8.02; Mo 2.23 0.53 -8.02; Mo 0.00 6.47 -5.42; Mo 0.00 6.65 5.41; Mo -4.45 -0.75 7.49; Mo 4.45 -0.75 7.49; Mo -4.45 -0.96 -7.50; Mo 4.46 -0.95 -7.50; Mo 0.00 2.02 -8.54; Mo 0.00 2.23 8.55; Mo 0.00 -2.98 9.05; Mo 0.00 -3.17 -9.04; Mo -4.46 2.02 -8.54; Mo 4.46 2.02 -8.54; Mo -4.46 2.23 8.54; Mo -2.23 -4.46 8.54; Mo 2.23 3.52 -9.04; Mo -2.23 3.52 -9.05; Mo 0.00 -5.96 8.00; Mo -2.23 -1.49 9.62; Mo 2.23 -1.49 9.62; Mo 2.23 -1.70 -9.61; Mo -2.23 -1.70 -9.61; Mo -2.23 3.71 9.05; Mo 2.23 3.71 9.05; Mo 0.00 -0.01 10.10; Mo 0.00 -6.15 -8.02; Mo 0.00 -0.22 -10.16; Mo 0.00 4.98 -9.61; Mo -2.23 1.42 10.51; Mo 2.23 1.42 10.51; Mo -2.23 1.22 -10.57; Mo 2.23 1.22 -10.57; Mo 0.00 5.19 9.62; Mo -4.45 -0.01 10.10; Mo 4.45 -0.01 10.10; Mo -4.45 -0.22 -10.16; Mo 4.46 -0.22 -10.16; Mo 0.00 2.79 -11.13; Mo 0.00 3.04 11.22; Mo 0.00 -2.17 11.52; Mo 0.00 -5.26 10.51; Mo 0.00 -2.39 -11.62; Mo 0.00 -5.46 -10.57; Mo -2.23 -3.90 -11.13; Mo 2.23 -3.90 -11.13; Mo -2.23 -3.65 11.22; Mo 2.23 -3.65 11.22; Mo -4.45 -2.17 11.52; Mo 4.46 -2.17 11.52; Mo -2.23 4.29 -11.62; Mo 2.23 4.29 -11.62; Mo -2.23 -0.98 -12.43; Mo 2.23 -0.98 -12.43; Mo 0.00 0.53 -12.85; Mo -2.23 2.04 12.83; Mo 2.23 2.04 12.83; Mo -4.45 0.53 -12.85; Mo 4.46 0.53 -12.85; Mo 0.00 -4.64 12.83; Mo 0.00 5.70 -12.43"}, "run_times": ["relaxations with the learned potential PET-MAD, which propose the guest's sites, 3 runs (128 to 144 atoms): 59 to 173 s each on 16 vCPUs (AMD EPYC, Intel Xeon).", "r²SCAN relaxation, 16 runs (128 to 145 atoms): 177 to 1,959 s each on 8 vCPUs (AMD EPYC, AMD EPYC 9755, Intel Xeon).", "r²SCAN single point, with a search for lower electronic states, in the DFT code, 9 runs (128 to 145 atoms): 340 to 2,270 s each on 16 vCPUs (AMD EPYC, Intel Xeon).", "PBEsol stresses of the perfect crystal, for its lattice, in the DFT code (1 atoms): 5 s on 16 vCPUs (AMD EPYC).", "PBEsol single point, with a search for lower electronic states, in the DFT code, 3 runs (128 to 144 atoms): 144 to 476 s each on 16 vCPUs (AMD EPYC, Intel Xeon).", "RPBE stresses of the perfect crystal, for its lattice, in the DFT code (1 atoms): 4 s on 16 vCPUs (AMD EPYC).", "RPBE single point, with a search for lower electronic states, in the DFT code, 3 runs (128 to 144 atoms): 100 to 431 s each on 16 vCPUs (AMD EPYC, Intel Xeon).", "PBEsol single point, with a search for lower electronic states, in the DFT code, 2 runs (144 atoms): 23 to 28 s each on one H200.", "RPBE single point, with a search for lower electronic states, in the DFT code, 2 runs (144 atoms): 20 to 29 s each on one H200.", "r²SCAN relaxation, in which at least one calculation stopped for want of memory: 480 s on 8 vCPUs (AMD EPYC).", "r²SCAN relaxation (144 atoms): 19 s on one H200.", "r²SCAN relaxation, 3 runs (144 atoms): 371 to 609 s each on 16 vCPUs (AMD EPYC, Intel Xeon).", "r²SCAN single point, with a search for lower electronic states, in the DFT code (144 atoms): 61 s on one H200.", "r²SCAN single point, with a search for lower electronic states, in the DFT code, 2 runs (144 atoms): 92 to 95 s each on one H100.", "PBEsol single point, with a search for lower electronic states, in the DFT code, 2 runs (144 atoms): 29 to 34 s each on one H100.", "RPBE single point, with a search for lower electronic states, in the DFT code, 2 runs (144 atoms): 35 to 36 s each on one H100."]}